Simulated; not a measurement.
{"formula": "Ra3Ga3NbSi2O14", "space_group": "P321", "property": "orbital make-up of the electronic states", "method": {"name": "r²SCAN, with Löwdin's projections of the states", "program": "our DFT code", "known_error": "In our tests on 61 crystals, our DFT code and VASP agreed within 0.05 eV on a centre and 1 point on a share nine times in ten, but another choice of orbitals often changes a share by 10 to 60% of itself, and typically moves a centre by 0.1 eV, or by 0.3 for an early metal's d and 0.7 for a metal's p."}, "notes": ["Our DFT code projects the states on free atoms' orbitals, made orthogonal by Löwdin's method, and our own script averages over energy, so counts and shares are approximate.", "A shell's centre is the mean energy of the middle 80% of its filled states, over all its element's atoms, and its marks are the means around their 10% and 90% points. Its count includes its share of the bonds, so a formally empty shell has one too.", "What a shell has below the lowest energy that is counted, as in the 2s bands of N, O and F, is left out, so its count can be short.", "Energies are from the valence-band top, and states are counted down to −12 eV, or −17 for Ga 4s. A shell may have gaps between its marks, so its centre is a mean and needn't be a level. Weight in a distant band can pull a mark far out, and the centre too.", "The shares of the highest filled and the lowest empty state are means over any states that are degenerate with them. Those within 0.3 eV can differ, since a flatter band nearby can outweigh that state.", "The rest of the states lies in shells that aren't named, such as most elements' outer s, or in no orbital, as between the atoms. Most metals' empty p shells aren't projected on, so their neighbours' counts and shares take in part of that weight.", "The empty d shell of Ra is projected on for the shares, and not for the counts.", "The d shell of Ra is wide enough to take in part of the neighbours' states, so its weight in the filled states can be too high.", "The values leave out spin–orbit coupling.", "The remaining notes are on the crystal's structure and ground state.", "Nearly all the compounds of Ra from which the hull is built are copies of like elements' compounds, so a missing competing phase is likelier than usual.", "In a wide-gap oxide of Ti, V, Nb, Ta, Mo or W, the gap in r²SCAN is typically 0 to 15% below the measured edge of absorption, by our tests."], "values": {"filled_shells": {"Ga 4s": {"electrons_per_atom": 0.5, "centre_eV": -5.74, "lower_mark_eV": -7.1, "upper_mark_eV": -3.4}, "Ga 4p": {"electrons_per_atom": 0.8, "centre_eV": -3.44, "lower_mark_eV": -6.0, "upper_mark_eV": -1.5}, "Nb 4d": {"electrons_per_atom": 2.5, "centre_eV": -3.14, "lower_mark_eV": -4.9, "upper_mark_eV": -1.8}, "Si 3p": {"electrons_per_atom": 0.9, "centre_eV": -3.72, "lower_mark_eV": -6.3, "upper_mark_eV": -1.9}, "O 2p": {"electrons_per_atom": 5.1, "centre_eV": -2.0, "lower_mark_eV": -5.0, "upper_mark_eV": -0.3}}, "shares_within_0.3_eV_of_the_valence_band_top_percent": {"O 2p": 94, "Ra 6d": 1, "Ga 4p": 1, "the rest": 3}, "shares_within_0.3_eV_of_the_conduction_band_bottom_percent": {"Nb 4d": 62, "O 2p": 13, "Ga 4s": 8, "Ga 4p": 7, "Ra 6d": 2, "the rest": 8}, "shares_of_the_highest_filled_state_percent": {"O 2p": 96, "Ra 6d": 1, "the rest": 2}, "shares_of_the_lowest_empty_state_percent": {"Nb 4d": 49, "Ga 4s": 13, "O 2p": 8, "Ga 4p": 7, "Ra 6d": 2, "the rest": 20}}, "structure": {"cell": {"a": 8.654, "c": 5.265}, "sites": [["Ra", "3e", 0.431, 0, 0], ["Ga", "3f", 0.7427, 0, 0.5], ["Nb", "1a", 0, 0, 0], ["Si", "2d", "1/3", "2/3", 0.4885], ["O", "2d", "1/3", "2/3", 0.7912], ["O", "6g", 0.1001, 0.8861, 0.7756], ["O", "6g", 0.1788, 0.7032, 0.3671]], "relaxed_in": "r²SCAN", "starting_structure": "a guess, made by putting other elements into another crystal's structure, with its cell estimated from like compounds, by learned potentials and a fit to DFT's volumes"}, "ground_state": {"method": "r²SCAN", "program": "our DFT code", "energy_above_hull_meV_per_atom": 0, "magnetic_order": "none"}, "run_times": {"this_property": ["Our DFT code, r²SCAN single point with density of states, 2 runs (23 atoms, 80 k-points, 704-point k-mesh for the density of states): 98 s to 2.1 min each on 16 vCPUs (Intel Xeon).", "Of these, the runs added for the analysis of the shells (methods run: r²SCAN) used 26 vCPU-minutes.", "Of these, the runs added for the analysis of the band edges (methods run: r²SCAN) used 33 vCPU-minutes.", "A calculation may also rest on runs that weren't added for it."]}}